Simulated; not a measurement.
{"material": "I4₁/a BaWO₄(001) on I4/mmm Ba₂SnO₄(001)", "family": "junctions of semiconductors and insulators", "design": {"substrate": "Ba2SnO4", "film": "BaWO4", "fit": 1}, "method": "One abrupt interface between two stoichiometric slabs in vacuum, at 0 K, with the film strained to the substrate. Indices are on the axes of each space group's standard setting. Each crystal was relaxed beforehand in r²SCAN+rVV10 in VASP. The learned potential PET-MAD ranked its faces and endings, and with D3 chose the arrangement, and but for magnetic metals and some other magnets set the film's thinning and inner displacements and each slab's far face, which DFT holds as they are. r²SCAN+rVV10 in our DFT code (PAW, 480 eV, dipole correction) relaxed up to 6 Å on each side of the interface, and the same atoms of each slab alone, for up to three pairs of endings. The values are those of the pair with the highest work of separation less the cost of its two cuts, which is the potential's less what the bare slabs gain in DFT. Band edges are those of the unstrained bulk crystals in HSE06, plus any spin–orbit shift from r²SCAN in VASP, lined up by the atoms' potentials in each slab's middle, and followed to the interface along any field there.", "check_against_measurements": {"summary": "The valence offsets were compared with published measurements on 103 pairs, whatever face was measured, and the conduction offsets on 40, many of them derived from measured gaps. They were 0.91 and 0.93 eV off (root mean square). Half of the valence offsets were within 0.38 eV, but 19 missed by over 1 eV, and the worst by 3.9 eV. Sorted afterwards, those with a face that is said to be made neutral by a partly filled plane, or with a warning of a field, did no better than predicting no change, and those with a gap of over 6 eV were about 1.2 eV off. The work and the dipole are unchecked. About a fifth of the library was added after this comparison: most of its magnets, ordered alloys and semimetals, every crystal of over 24 atoms, and those with Pr, Nd or a noble gas.", "properties": {"valence offset": {"bar": "missed, with a mean error in a change of 0.92 eV, against a bar of 0.35 and 1.76 for predicting no change", "least_change_taken_as_resolved": "0.95 eV"}, "conduction offset": {"bar": "missed, with a mean error in a change of 0.70 eV, against a bar of 0.35 and 1.42 for predicting no change", "least_change_taken_as_resolved": "0.95 eV"}}}, "known_limit": "Our DFT code often warns that a k-mesh, which is shifted off Γ, lacks the crystal's symmetry. For 107 bulk crystals with that warning, the HSE06 gaps were within 0.1 eV of VASP's. Its effect on the slabs is untested.", "warnings": ["Nothing tests how far the two crystals would react in time, or whether this interface could be grown. Other faces, endings or oxygen contents can give very different values."], "substrate": {"formula": "Ba2SnO4", "space_group": "I4/mmm", "lattice_lengths_A": [4.144, 4.144, 13.277], "face": "(001)", "cells_in_the_ending": 1, "outer_planes_before_relaxing": "BaO, SnO₂ at 2.1 Å", "on_the_relaxed_bare_face": "each element's outermost atom lies at a depth of 0.0 Å for O, 0.1 Å for Ba and 2.0 Å for Sn", "hse06_gap_eV": 4.42, "r2scan_rvv10_gap_without_spin_orbit_coupling_eV": 3.47, "spin_orbit_coupling_included": true, "bare_ionisation_energy_eV": 4.86, "bare_electron_affinity_eV": 0.44}, "film": {"formula": "BaWO4", "space_group": "I4_1/a", "lattice_lengths_A": [5.609, 5.609, 12.56], "face": "(001)", "cells_in_the_ending": 1, "outer_planes_before_relaxing": "O₂, BaW at 1.0 Å, O₂ at 2.0 Å", "on_the_relaxed_bare_face": "each element's outermost atom lies at a depth of 0.0 Å for O, 0.9 Å for Ba and 1.0 Å for W", "note": "The lattice lengths are the unstrained crystal's, and the bare levels the strained film's.", "hse06_gap_eV": 6.22, "r2scan_rvv10_gap_without_spin_orbit_coupling_eV": 5.19, "spin_orbit_coupling_included": true, "bare_ionisation_energy_eV": 8.03, "bare_electron_affinity_eV": 1.81}, "fit": "1 cell of BaWO₄(001) on 2 of Ba₂SnO₄(001), with [010] along [1-10], in 34.3 Å² and 78 atoms; the film is strained by +4.5% and +4.5% in the plane and −5.4% along its normal", "values": {"valence_offset_eV": -1.82, "conduction_offset_eV": -0.03, "work_of_separation_J_per_m2": 0.7, "shortest_distance_across_A": 2.64, "interface_dipole_eV": 1.35, "alignment": "between types I and II, as the two conduction edges are nearly level"}, "standard_errors": {}, "definitions": {"valence_offset_eV": "The film's valence edge less the substrate's.", "conduction_offset_eV": "The film's conduction edge less the substrate's.", "work_of_separation_J_per_m2": "The energy to part the interface into two relaxed slabs, with the film still strained.", "shortest_distance_across_A": "The shortest distance between an atom of the substrate and one of the film.", "interface_dipole_eV": "How far joining raises the film's levels against the substrate's, from where a common vacuum level puts them."}, "search": ["the learned potential PET-MAD, with D3's dispersion, relaxed 32 placings, and has a work of separation of 0.72 J/m² for this one", "Ba₂SnO₄ ends, before relaxing and in one cell of its face, in BaO, SnO₂ at 2.1 Å", "BaWO₄ ends, before relaxing and in one cell of its face, in O₂, BaW at 1.0 Å, O₂ at 2.0 Å"], "other_endings": [], "bonding": "shortest distance across 2.64 Å (O–Ba, the film's atom first); contacts within 1.17 times their covalent radii and 0.7 Å of both atoms' shortest: O–Ba 5.8 per nm² at 2.64–2.77 Å, Ba–O 2.9 per nm² at 2.75 Å", "structure": {"cell_A": [[4.144, 4.144, 0.0], [-4.144, 4.144, 0.0], [0.0, 0.0, 50.4]], "symbols": "O Ba Sn O O Ba O O Ba Sn O O Ba O O Ba Sn O O Ba O O Ba Sn O O Ba O O Ba Sn O O Ba O O Ba Sn O O Ba O O O Ba W O O O O Ba W O O O O Ba W O O O O Ba W O O O O Ba W O O O O Ba W O O", "substrate_atoms": 42, "positions_from_the_learned_potential_A": [[4.14, 4.15, 7.12], [-2.07, 6.22, 7.22], [4.14, 4.14, 9.16], [-2.07, 4.14, 9.16], [-0.0, 2.07, 9.16], [2.07, 2.07, 11.1], [-0.0, 0.0, 11.23], [2.07, 2.07, 13.72], [0.0, 0.0, 13.85], [2.07, 2.07, 15.79], [0.0, 2.07, 15.79], [-2.07, 4.14, 15.79], [4.14, 4.14, 17.74], [2.07, 2.07, 17.86], [0.03, 0.07, 20.35], [-2.09, 6.2, 20.49], [-0.01, 8.27, 22.44], [-2.08, 4.11, 22.45], [0.0, 2.05, 22.52], [-2.06, 6.12, 24.36], [-0.06, 8.21, 24.58], [-0.0, 4.15, 7.12], [-2.07, 2.07, 7.22], [-0.0, 4.14, 9.16], [2.07, 4.14, 9.16], [-0.0, 6.22, 9.16], [2.07, 6.22, 11.1], [-0.0, 4.15, 11.23], [-2.07, 2.07, 13.72], [0.0, 4.14, 13.85], [-2.07, 2.07, 15.79], [0.0, 6.22, 15.79], [2.07, 4.14, 15.79], [-0.0, 4.14, 17.74], [-2.07, 2.07, 17.86], [-0.02, 4.08, 20.36], [-2.05, 2.07, 20.49], [0.01, 4.14, 22.42], [2.09, 4.12, 22.37], [0.0, 6.23, 22.31], [2.06, 6.17, 24.36], [0.07, 4.36, 24.4], [-0.81, 5.57, 43.28], [0.45, 1.9, 43.27], [1.89, 5.8, 42.35], [-2.25, 5.8, 42.29], [2.2, 3.2, 41.38], [-2.56, 4.25, 41.38], [-0.53, 2.26, 40.35], [0.18, 5.19, 40.35], [-0.17, 7.87, 39.39], [-0.18, 3.73, 39.38], [-1.63, 4.07, 38.39], [1.28, 3.39, 38.39], [-0.79, 1.32, 37.39], [0.44, 6.14, 37.39], [-2.25, 5.8, 36.4], [1.9, 5.8, 36.4], [-1.91, 3.12, 35.42], [1.56, 4.34, 35.42], [-0.51, 6.41, 34.42], [0.16, 1.04, 34.42], [-0.17, 3.73, 33.43], [-0.18, 7.87, 33.43], [2.51, 4.07, 32.45], [-2.86, 3.39, 32.45], [-0.79, 5.47, 31.45], [0.44, 1.99, 31.45], [1.86, 5.8, 30.49], [-2.24, 5.83, 30.46], [2.32, 3.14, 29.5], [-2.53, 4.38, 29.44], [-0.41, 2.26, 28.71], [0.28, 5.22, 28.22], [-0.09, 7.93, 27.39], [-0.1, 3.59, 27.56], [-1.6, 3.61, 26.61], [1.34, 3.02, 26.7]], "relaxed_positions_A": [[4.14, 4.15, 7.12], [-2.07, 6.22, 7.22], [4.14, 4.14, 9.16], [-2.07, 4.14, 9.16], [-0.0, 2.07, 9.16], [2.07, 2.07, 11.1], [-0.0, 0.0, 11.23], [2.07, 2.07, 13.72], [0.0, 0.0, 13.85], [2.07, 2.07, 15.79], [0.0, 2.07, 15.79], [-2.07, 4.14, 15.79], [4.14, 4.14, 17.74], [2.07, 2.07, 17.86], [0.04, 0.06, 20.36], [-2.08, 6.19, 20.49], [-0.0, 8.26, 22.45], [-2.08, 4.1, 22.47], [0.01, 2.04, 22.52], [-2.05, 6.12, 24.36], [-0.07, 8.2, 24.59], [-0.0, 4.15, 7.12], [-2.07, 2.07, 7.22], [-0.0, 4.14, 9.16], [2.07, 4.14, 9.16], [-0.0, 6.22, 9.16], [2.07, 6.22, 11.1], [-0.0, 4.15, 11.23], [-2.07, 2.07, 13.72], [0.0, 4.14, 13.85], [-2.07, 2.07, 15.79], [0.0, 6.22, 15.79], [2.07, 4.14, 15.79], [0.0, 4.14, 17.74], [-2.07, 2.07, 17.86], [-0.02, 4.08, 20.38], [-2.05, 2.07, 20.49], [0.02, 4.13, 22.43], [2.09, 4.11, 22.38], [0.01, 6.22, 22.34], [2.06, 6.17, 24.36], [0.08, 4.31, 24.43], [-0.84, 5.61, 43.26], [0.41, 1.94, 43.25], [1.86, 5.84, 42.33], [-2.29, 5.84, 42.27], [2.17, 3.24, 41.35], [-2.6, 4.3, 41.36], [-0.57, 2.31, 40.33], [0.14, 5.23, 40.33], [-0.21, 7.92, 39.36], [-0.21, 3.77, 39.35], [-1.67, 4.11, 38.37], [1.25, 3.44, 38.37], [-0.82, 1.37, 37.37], [0.4, 6.18, 37.37], [-2.28, 5.84, 36.38], [1.86, 5.84, 36.38], [-1.95, 3.16, 35.39], [1.53, 4.38, 35.4], [-0.55, 6.45, 34.4], [0.12, 1.08, 34.4], [-0.21, 3.77, 33.41], [-0.21, 7.91, 33.41], [2.48, 4.11, 32.42], [-2.9, 3.44, 32.43], [-0.82, 5.51, 31.43], [0.4, 2.04, 31.42], [1.83, 5.84, 30.45], [-2.27, 5.88, 30.44], [2.31, 3.19, 29.48], [-2.55, 4.45, 29.4], [-0.41, 2.35, 28.75], [0.31, 5.27, 28.13], [-0.1, 7.98, 27.33], [-0.11, 3.62, 27.53], [-1.63, 3.59, 26.6], [1.31, 2.95, 26.69]], "largest_force_eV_per_A": 0.058}, "notes_on_the_results": {"warnings": ["In the slab of BaWO₄, the elements' potentials have shifted from the bulk's by amounts that differ by 0.41 eV, and their mean places its edges."]}, "run_times": ["structure search with the learned potential PET-MAD and D3 (78 atoms): 109 s on 16 vCPUs (AMD EPYC).", "r²SCAN+rVV10 potentials and edges of a bulk crystal in our DFT code, 2 runs (7 to 12 atoms): 5 to 6 s each on 16 vCPUs (AMD EPYC).", "HSE06 band edges of a bulk crystal in our DFT code, 2 runs (7 to 12 atoms): 8 to 25 s each on 16 vCPUs (Intel Xeon).", "r²SCAN+rVV10 relaxation of a slab in our DFT code, 3 runs (36 to 78 atoms): 36 to 202 s each on 16 vCPUs (AMD EPYC).", "r²SCAN+rVV10 single point of a slab in our DFT code, 3 runs (36 to 78 atoms): 14 to 98 s each on 16 vCPUs (AMD EPYC, Intel Xeon)."]}